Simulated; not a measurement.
{"formula": "KCuPdS5", "space_group": "P2_1/m", "property": "orbital make-up of the electronic states", "method": {"name": "r²SCAN, with Löwdin's projections of the states", "program": "our DFT code", "known_error": "In our tests on 61 crystals, our DFT code and VASP agreed within 0.05 eV on a centre and 1 point on a share nine times in ten, but another choice of orbitals often changes a share by 10 to 60% of itself, and typically moves a centre by 0.1 eV, or by 0.3 for an early metal's d and 0.7 for a metal's p."}, "notes": ["Our DFT code projects the states on free atoms' orbitals, made orthogonal by Löwdin's method, and our own script averages over energy, so counts and shares are approximate.", "A shell's centre is the mean energy of the middle 80% of its filled states, over all its element's atoms, and its marks are the means around their 10% and 90% points. Its count includes its share of the bonds, so a formally empty shell has one too.", "Energies are from the valence-band top, and states are counted down to −12 eV, or −17 for K 3p and S 3p. A shell may have gaps between its marks, so its centre is a mean and needn't be a level. Weight in a distant band can pull a mark far out, and the centre too.", "The shares of the highest filled and the lowest empty state are means over any states that are degenerate with them. Those within 0.3 eV can differ, since a flatter band nearby can outweigh that state.", "The rest of the states lies in shells that aren't named, such as most elements' outer s, or in no orbital, as between the atoms. Most metals' empty p shells aren't projected on, so their neighbours' counts and shares take in part of that weight.", "The remaining notes are on the crystal's structure and ground state.", "r²SCAN puts Cu's and Ag's filled d levels too high, so such a compound's gap is typically 0.6 to 1.1 eV too narrow, and can close."], "structure": {"cell": {"a": 6.048, "b": 6.785, "c": 8.518, "beta": 102.07}, "sites": [["K", "2e", 0.2261, 0.25, 0.4486], ["Cu", "2e", 0.4097, 0.25, 0.8894], ["Pd", "2a", 0, 0, 0], ["S", "2e", 0.5629, 0.25, 0.1601], ["S", "2e", 0.7709, 0.25, 0.6098], ["S", "2e", 0.7768, 0.25, 0.8504], ["S", "4f", 0.2063, 0.5158, 0.7935]], "relaxed_in": "r²SCAN", "starting_structure": "a guess, made by putting other elements into another crystal's structure, and relaxing or resizing it with learned potentials"}, "values": {"filled_shells": {"K 3p": {"electrons_per_atom": 6.0, "centre_eV": -13.6, "lower_mark_eV": -13.6, "upper_mark_eV": -13.6}, "Cu 3d": {"electrons_per_atom": 9.7, "centre_eV": -2.23, "lower_mark_eV": -4.1, "upper_mark_eV": -0.9}, "Pd 4d": {"electrons_per_atom": 9.1, "centre_eV": -2.73, "lower_mark_eV": -5.5, "upper_mark_eV": -1.1}, "S 3p": {"electrons_per_atom": 4.4, "centre_eV": -3.98, "lower_mark_eV": -7.6, "upper_mark_eV": -0.8}}, "shares_within_0.3_eV_of_the_valence_band_top_percent": {"S 3p": 62, "Cu 3d": 21, "Pd 4d": 12, "the rest": 5}, "shares_within_0.3_eV_of_the_conduction_band_bottom_percent": {"S 3p": 60, "Pd 4d": 27, "Cu 3d": 2, "the rest": 10}, "shares_of_the_highest_filled_state_percent": {"S 3p": 67, "Cu 3d": 23, "Pd 4d": 6, "the rest": 4}, "shares_of_the_lowest_empty_state_percent": {"S 3p": 59, "Pd 4d": 30, "Cu 3d": 2, "the rest": 10}}, "ground_state": {"method": "r²SCAN", "program": "our DFT code", "energy_above_hull_meV_per_atom": 0, "magnetic_order": "none"}, "notes_on_the_results": {"notes": ["The highest energy at which K 3p holds most of the states is −13.49 eV, and the next band begins 1.35 eV above that."]}, "run_times": {"this_property": ["Our DFT code, r²SCAN single point with density of states (16 atoms, 60 k-points, 560-point k-mesh for the density of states): 53 s on 16 vCPUs (Intel Xeon)."]}}